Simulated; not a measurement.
{"material": "P4/mmm TiAlN₂(001) [rock salt (100)] on Pnma SrTa₂O₆(100)", "family": "metals on semiconductors and insulators", "design": {"substrate": "SrTa2O6", "film": "TiAlN2", "fit": 1}, "method": "One abrupt interface between two stoichiometric slabs in vacuum, at 0 K, with the film strained to the substrate. Indices are on the axes of each space group's standard setting. Each crystal was relaxed beforehand in r²SCAN+rVV10 in VASP. The learned potential PET-MAD ranked its faces and endings, and with D3 chose the arrangement, and but for magnetic metals and some other magnets set the film's thinning and inner displacements and each slab's far face, which DFT holds as they are. r²SCAN+rVV10 in our DFT code (PAW, 480 eV, dipole correction) relaxed up to 6 Å on each side of the interface, and the same atoms of each slab alone, for up to three pairs of endings. The values are those of the pair with the highest work of separation less the cost of its two cuts, which is the potential's less what the bare slabs gain in DFT. Band edges are those of the unstrained bulk crystals in HSE06, plus any spin–orbit shift from r²SCAN in VASP, lined up by the atoms' potentials in each slab's middle, and followed to the interface along any field there.", "check_against_measurements": {"summary": "The barriers were compared with published measurements on 249 pairs, whatever face was measured and with a pair's two barriers related by its measured gap, and were 0.45 eV off for electrons and 0.53 for holes (root mean square), with the largest misses on wide gaps. Their differences between two substrates under one metal beat predicting none, though for electrons only narrowly without the gaps of over 5 eV, but those between two metals on one substrate didn't: they were 0.44 eV off against 0.38, though 70% of those measured at 0.2 eV or more had the right sign. The works were compared with those of 62 pairs, mostly from liquid drops on ceramics or glass and then raised by 28% (the median by which the solid metals' calculated surface energies exceed their liquids' measured surface tensions), and were 0.76 J/m² too high on average, most of all on nitrides, SiC and diamond, and their differences were worse than predicting none (1.04 against 0.54 J/m²). The dipole is unchecked. Where two metals' barriers were calculated to differ by 0.65 eV or more, the measured difference was typically a third of that, so a ranking of metals is the calculation's, and may not hold in real contacts. The 25 electron barriers that were calculated at 0.6 eV or less, with 1.5 eV or more for holes, were 0.5 eV too low on average. About a fifth of the library was added after this comparison: most of its magnets, ordered alloys and semimetals, every crystal of over 24 atoms, and those with Pr, Nd or a noble gas. Eleven electron barriers with those metals, seven of them Cr's, were then 0.77 eV off, or 0.43 without Cr on BN, which was 2.2 eV too low. Three more were stopped unfinished.", "properties": {"electron barrier": {"bar": "missed, with an error in a change of substrate of 0.63 eV, against a bar of 0.40 and 1.31 for predicting no change", "least_change_taken_as_resolved": "0.65 eV"}, "hole barrier": {"bar": "missed, with an error in a change of substrate of 0.80 eV, against a bar of 0.40 and 1.71 for predicting no change", "least_change_taken_as_resolved": "0.8 eV"}}, "failed": {"a barrier's change between two metals on one substrate": "an error of 0.44 eV, against a bar of 0.40 and 0.38 for predicting no change", "work of separation": "an error in a change of 1.04 J/m², against a bar of 0.45 and 0.54 for predicting no change"}}, "known_limit": "Against measurements of liquid metals on crystals with a gap, this method's works of separation did worse than predicting no change. They are those of ideal, clean faces, and can be many times the measured ones, above all on diamond, SiC and nitrides.", "warnings": ["Under this face, TiAlN₂'s ordered cell has planes with unlike shares of Al and Ti, where a random alloy's are alike. So its bare levels and the values belong to this ordering and ending, and needn't be the alloy's.", "Only those faces of SrTa₂O₆ that have small cells were tried, so it may have one of lower energy.", "TiAlN₂ is a small ordered cell, which stands for a crystal whose mixed atoms are usually disordered.", "Nothing tests how far the two crystals would react in time, or whether this interface could be grown. Other faces, endings or oxygen contents can give very different values."], "caution": "Some of these results are doubtful; see the notes after them.", "substrate": {"formula": "SrTa2O6", "space_group": "Pnma", "lattice_lengths_A": [11.004, 7.622, 5.608], "face": "(100)", "cells_in_the_ending": 1, "outer_planes_before_relaxing": "SrO₂, Ta₂O₂ at 1.3 Å, O₂ at 2.1 Å, O₂ at 2.9 Å", "on_the_relaxed_bare_face": "each element's outermost atom lies at a depth of 0.0 Å for O, 0.4 Å for Sr and 1.6 Å for Ta", "hse06_gap_eV": 4.8, "r2scan_rvv10_gap_without_spin_orbit_coupling_eV": 3.81, "spin_orbit_coupling_included": true, "bare_ionisation_energy_eV": 7.82, "bare_electron_affinity_eV": 3.02}, "film": {"formula": "TiAlN2", "space_group": "P4/mmm", "lattice_lengths_A": [2.923, 2.923, 4.207], "face": "(001)", "cells_in_the_ending": 1, "outer_planes_before_relaxing": "AlN, TiN at 2.1 Å", "on_the_relaxed_bare_face": "each element's outermost atom lies at a depth of 0.0 Å for N, 0.0 Å for Al and 2.6 Å for Ti", "note": "The lattice lengths are the unstrained crystal's, and the bare levels the strained film's.", "bare_work_function_eV": 2.81}, "fit": "10 cells of TiAlN₂(001) on 2 of SrTa₂O₆(100), with [100] along [001], in 85.5 Å² and 264 atoms; the film is strained by +4.3% and −4.1% in the plane and +0.0% along its normal", "values": {"electron_barrier_eV": 0.04, "hole_barrier_eV": 4.76, "work_of_separation_J_per_m2": 1.37, "shortest_distance_across_A": 1.83, "interface_dipole_eV": -0.25}, "standard_errors": {"electron_barrier_eV": 0.2, "hole_barrier_eV": 0.2, "interface_dipole_eV": 0.2}, "definitions": {"electron_barrier_eV": "The substrate's conduction edge less the Fermi level.", "hole_barrier_eV": "The Fermi level less the substrate's valence edge.", "work_of_separation_J_per_m2": "The energy to part the interface into two relaxed slabs, with the film still strained.", "shortest_distance_across_A": "The shortest distance between an atom of the substrate and one of the film.", "interface_dipole_eV": "How far joining raises the film's levels against the substrate's, from where a common vacuum level puts them.", "standard_errors": "Rough allowances for tied endings, a field in a slab, charge in r²SCAN's bands or a semimetal's gap on the k-mesh. They aren't statistical, and leave out the method's own error."}, "search": ["the learned potential PET-MAD, with D3's dispersion, relaxed 32 placings of 2 pairs of endings, and has a work of separation of 1.73 J/m² for this one", "SrTa₂O₆ ends, before relaxing and in one cell of its face, in SrO₂, Ta₂O₂ at 1.3 Å, O₂ at 2.1 Å, O₂ at 2.9 Å", "TiAlN₂ ends, before relaxing and in one cell of its face, in AlN, TiN at 2.1 Å", "TiAlN₂'s indices are on its ordered cell's axes, and its (001) is the (100) face of its parent rock salt"], "other_endings": ["in the same DFT with TiAlN₂ ending in TiN, AlN at 2.1 Å, which ranks 0.28 J/m² behind: electron barrier 0.05 eV, hole barrier 4.75 eV, dipole −1.34 eV and work of separation 1.11 J/m², with a bare work function of 1.73 eV for TiAlN₂ and Ti–O nearest across (its joined cell's furthest atom, of O, moved 0.96 Å; less sure, for charge in r²SCAN's own bands)"], "bonding": "shortest distance across 1.83 Å (Al–O, the film's atom first); contacts within 1.17 times their covalent radii and 0.7 Å of both atoms' shortest: Al–O 4.7 per nm² at 1.83–1.84 Å, N–Sr 3.5 per nm² at 2.60–2.90 Å, Al–Sr 1.2 per nm² at 3.03 Å", "structure": {"cell_A": [[5.608, 0.0, 0.0], [0.0, 15.244, 0.0], [0.0, 0.0, 48.0]], "symbols": "O O Sr O Ta Ta O O O O O O Ta Ta O Sr O O O O Sr O Ta Ta O O O O O O Ta Ta O Sr O O O O Sr O Ta Ta O O O O O O Ta Ta O Sr O O O O Sr O Ta Ta O O O O O O Ta Ta O Sr O O O O Sr O Ta Ta O O O O O O Ta Ta O Sr O O O O Sr O Ta Ta O O O O O O Ta Ta O Sr O O O O Sr O Ta Ta O O O O O O Ta Ta O Sr O O O O Sr O Ta Ta O O O O O O Ta Ta O Sr O O Ti N Al N Ti N Al N Ti N Al N Ti N Al N Ti N Al N Ti N Al N Ti N Al N Ti N Al N Ti N Al N Ti N Al N Ti N Al N Ti N Al N Ti N Al N Ti N Al N Ti N Al N Ti N Al N Ti N Al N Ti N Al N Ti N Al N Ti N Al N Ti N Al N Ti N Al N Ti N Al N Ti N Al N Ti N Al N Ti N Al N Ti N Al N Ti N Al N Ti N Al N Ti N Al N", "substrate_atoms": 144, "positions_from_the_learned_potential_A": [[3.25, 7.79, 6.7], [3.26, 3.65, 6.7], [4.84, 1.91, 7.09], [1.99, 5.72, 8.14], [2.43, 7.59, 8.29], [2.44, 3.85, 8.29], [2.75, 1.91, 8.65], [0.53, 3.45, 8.67], [0.52, 0.36, 8.67], [3.59, 4.26, 9.76], [3.59, 7.18, 9.76], [0.25, 5.72, 10.42], [5.37, 0.01, 10.43], [5.37, 3.79, 10.43], [4.87, 1.91, 10.6], [2.58, 5.72, 11.63], [1.22, 0.27, 11.72], [1.22, 3.55, 11.72], [4.38, 7.36, 12.26], [4.38, 4.08, 12.26], [3.02, 1.91, 12.43], [0.79, 5.72, 13.43], [0.21, 7.59, 13.56], [0.21, 3.84, 13.56], [5.43, 1.91, 13.61], [2.02, 3.43, 14.34], [2.02, 0.38, 14.34], [4.83, 4.19, 15.16], [4.83, 7.24, 15.16], [2.62, 5.72, 15.88], [3.02, 0.03, 15.93], [3.02, 3.78, 15.93], [3.59, 1.91, 16.07], [0.21, 5.72, 17.06], [1.58, 0.26, 17.23], [1.58, 3.55, 17.23], [4.03, 7.36, 17.76], [4.03, 4.08, 17.76], [5.39, 1.91, 17.93], [2.01, 5.72, 18.93], [2.59, 7.59, 19.07], [2.59, 3.84, 19.07], [2.99, 1.91, 19.11], [0.78, 3.43, 19.84], [0.78, 0.38, 19.84], [3.59, 4.19, 20.66], [3.59, 7.24, 20.66], [0.18, 5.72, 21.38], [5.4, 0.03, 21.43], [5.4, 3.78, 21.43], [4.82, 1.91, 21.57], [2.59, 5.72, 22.57], [1.22, 0.26, 22.74], [1.22, 3.55, 22.74], [4.37, 7.34, 23.33], [4.37, 4.09, 23.33], [3.01, 1.92, 23.29], [0.8, 5.72, 24.48], [0.2, 7.59, 24.56], [0.2, 3.85, 24.56], [5.47, 1.92, 24.58], [2.09, 3.45, 25.31], [2.09, 0.42, 25.29], [4.96, 4.15, 26.29], [4.96, 7.28, 26.29], [2.9, 5.71, 27.11], [3.15, 0.09, 26.77], [3.09, 3.71, 26.84], [3.7, 1.9, 27.08], [0.45, 5.71, 27.98], [2.1, 15.18, 28.31], [1.95, 3.45, 28.3], [3.25, 0.17, 6.7], [3.26, 11.27, 6.7], [4.84, 9.53, 7.09], [1.99, 13.34, 8.14], [2.43, 15.21, 8.29], [2.44, 11.47, 8.29], [2.75, 9.53, 8.65], [0.53, 11.08, 8.67], [0.52, 7.98, 8.67], [3.59, 11.88, 9.76], [3.59, 14.81, 9.76], [0.25, 13.34, 10.42], [5.37, 7.63, 10.43], [5.37, 11.42, 10.43], [4.87, 9.53, 10.6], [2.58, 13.34, 11.63], [1.22, 7.89, 11.72], [1.22, 11.17, 11.72], [4.38, 14.98, 12.26], [4.38, 11.7, 12.26], [3.02, 9.53, 12.43], [0.79, 13.34, 13.43], [0.21, 15.21, 13.56], [0.21, 11.46, 13.56], [5.43, 9.53, 13.61], [2.02, 11.05, 14.34], [2.02, 8.01, 14.34], [4.83, 11.82, 15.16], [4.83, 14.86, 15.16], [2.62, 13.34, 15.88], [3.02, 7.65, 15.93], [3.02, 11.4, 15.93], [3.59, 9.53, 16.07], [0.21, 13.34, 17.06], [1.58, 7.89, 17.23], [1.58, 11.17, 17.23], [4.03, 14.98, 17.76], [4.03, 11.7, 17.76], [5.39, 9.53, 17.93], [2.01, 13.34, 18.93], [2.59, 15.21, 19.07], [2.59, 11.46, 19.07], [2.99, 9.53, 19.11], [0.78, 11.05, 19.84], [0.78, 8.01, 19.84], [3.59, 11.82, 20.66], [3.59, 14.86, 20.66], [0.18, 13.34, 21.38], [5.4, 7.65, 21.43], [5.4, 11.4, 21.43], [4.82, 9.53, 21.57], [2.59, 13.34, 22.57], [1.22, 7.89, 22.74], [1.22, 11.17, 22.74], [4.37, 14.97, 23.33], [4.37, 11.7, 23.33], [3.01, 9.51, 23.29], [0.78, 13.34, 24.52], [0.23, 0.0, 24.52], [0.23, 11.43, 24.52], [5.47, 9.51, 24.58], [2.09, 11.0, 25.29], [2.09, 7.97, 25.32], [5.02, 11.68, 26.26], [5.02, 15.0, 26.26], [3.02, 13.34, 26.67], [3.09, 7.72, 26.84], [3.15, 11.35, 26.77], [3.7, 9.53, 27.08], [0.54, 13.34, 27.63], [1.95, 7.99, 28.3], [2.09, 11.49, 28.3], [0.51, 2.65, 41.26], [4.72, 4.18, 41.3], [4.72, 4.18, 39.26], [0.52, 2.65, 39.26], [0.52, 2.66, 37.18], [4.73, 4.18, 37.18], [4.7, 4.16, 35.1], [0.5, 2.65, 35.1], [0.55, 2.64, 33.05], [4.71, 4.18, 33.04], [4.47, 4.18, 30.96], [0.67, 1.24, 30.41], [0.51, 14.85, 41.26], [4.72, 1.13, 41.3], [4.72, 1.13, 39.26], [0.52, 14.85, 39.26], [0.52, 14.85, 37.18], [4.73, 1.13, 37.18], [4.71, 1.13, 35.08], [0.5, 14.85, 35.1], [0.56, 14.86, 33.1], [4.72, 1.13, 33.02], [4.51, 1.17, 30.85], [0.68, 13.33, 30.19], [0.51, 11.8, 41.26], [4.72, 13.33, 41.3], [4.72, 13.33, 39.26], [0.52, 11.8, 39.26], [0.52, 11.8, 37.18], [4.73, 13.33, 37.18], [4.71, 13.33, 35.08], [0.5, 11.81, 35.1], [0.56, 11.79, 33.1], [4.75, 13.33, 32.97], [4.55, 13.33, 30.88], [0.67, 10.18, 30.41], [0.51, 8.75, 41.26], [4.72, 10.28, 41.3], [4.72, 10.28, 39.26], [0.52, 8.75, 39.26], [0.52, 8.75, 37.18], [4.73, 10.28, 37.18], [4.71, 10.28, 35.08], [0.5, 8.76, 35.1], [0.55, 8.77, 33.06], [4.73, 10.28, 33.02], [4.51, 10.24, 30.84], [0.59, 7.16, 30.43], [0.51, 5.7, 41.26], [4.72, 7.23, 41.3], [4.72, 7.23, 39.26], [0.52, 5.7, 39.26], [0.52, 5.7, 37.18], [4.73, 7.23, 37.18], [4.7, 7.26, 35.1], [0.49, 5.7, 35.13], [0.52, 5.71, 33.17], [4.71, 7.24, 33.04], [4.47, 7.23, 30.96], [0.59, 4.26, 30.44], [3.32, 2.65, 41.26], [1.92, 4.18, 41.3], [1.92, 4.18, 39.26], [3.32, 2.65, 39.26], [3.32, 2.66, 37.18], [1.92, 4.18, 37.18], [1.93, 4.16, 35.12], [3.33, 2.65, 35.12], [3.27, 2.64, 32.96], [1.91, 4.17, 33.17], [1.65, 2.78, 29.99], [3.4, 2.67, 30.81], [3.32, 14.85, 41.26], [1.92, 1.13, 41.3], [1.92, 1.13, 39.26], [3.32, 14.85, 39.26], [3.32, 14.85, 37.18], [1.92, 1.13, 37.18], [1.94, 1.13, 35.11], [3.34, 14.84, 35.11], [3.29, 14.85, 32.94], [1.93, 1.12, 33.17], [1.72, 14.97, 30.09], [3.48, 14.86, 30.82], [3.32, 11.8, 41.26], [1.92, 13.33, 41.3], [1.92, 13.33, 39.26], [3.32, 11.8, 39.26], [3.32, 11.8, 37.18], [1.92, 13.33, 37.18], [1.95, 13.33, 35.1], [3.34, 11.81, 35.11], [3.29, 11.8, 32.94], [1.92, 13.33, 33.14], [1.72, 11.7, 30.08], [3.48, 11.79, 30.82], [3.32, 8.75, 41.26], [1.92, 10.28, 41.3], [1.92, 10.28, 39.26], [3.32, 8.75, 39.26], [3.32, 8.75, 37.18], [1.92, 10.28, 37.18], [1.94, 10.28, 35.12], [3.33, 8.76, 35.12], [3.27, 8.77, 32.96], [1.93, 10.29, 33.17], [1.65, 8.64, 29.99], [3.4, 8.74, 30.81], [3.32, 5.7, 41.26], [1.92, 7.23, 41.3], [1.92, 7.23, 39.26], [3.32, 5.7, 39.26], [3.32, 5.7, 37.18], [1.92, 7.23, 37.18], [1.93, 7.25, 35.12], [3.33, 5.71, 35.13], [3.27, 5.7, 33.05], [1.91, 7.23, 33.17], [1.64, 5.71, 30.72], [3.45, 5.71, 30.81]], "relaxed_positions_A": [[3.25, 7.79, 6.7], [3.26, 3.65, 6.7], [4.84, 1.91, 7.09], [1.99, 5.72, 8.14], [2.43, 7.59, 8.29], [2.44, 3.85, 8.29], [2.75, 1.91, 8.65], [0.53, 3.45, 8.67], [0.52, 0.36, 8.67], [3.59, 4.26, 9.76], [3.59, 7.18, 9.76], [0.25, 5.72, 10.42], [5.37, 0.01, 10.43], [5.37, 3.79, 10.43], [4.87, 1.91, 10.6], [2.58, 5.72, 11.63], [1.22, 0.27, 11.72], [1.22, 3.55, 11.72], [4.38, 7.36, 12.26], [4.38, 4.08, 12.26], [3.02, 1.91, 12.43], [0.79, 5.72, 13.43], [0.21, 7.59, 13.56], [0.21, 3.84, 13.56], [5.43, 1.91, 13.61], [2.02, 3.43, 14.34], [2.02, 0.38, 14.34], [4.83, 4.19, 15.16], [4.83, 7.24, 15.16], [2.62, 5.72, 15.88], [3.02, 0.03, 15.93], [3.02, 3.78, 15.93], [3.59, 1.91, 16.07], [0.21, 5.72, 17.06], [1.58, 0.26, 17.23], [1.58, 3.55, 17.23], [4.03, 7.36, 17.76], [4.03, 4.08, 17.76], [5.39, 1.91, 17.93], [2.01, 5.72, 18.93], [2.59, 7.59, 19.07], [2.59, 3.84, 19.07], [2.99, 1.91, 19.11], [0.78, 3.43, 19.84], [0.78, 0.38, 19.84], [3.59, 4.19, 20.66], [3.59, 7.24, 20.66], [0.18, 5.72, 21.38], [5.4, 0.03, 21.43], [5.4, 3.78, 21.43], [4.82, 1.91, 21.57], [2.59, 5.72, 22.57], [1.22, 0.26, 22.74], [1.22, 3.55, 22.74], [4.38, 7.33, 23.3], [4.38, 4.1, 23.3], [3.03, 1.92, 23.34], [0.77, 5.72, 24.5], [0.21, 7.6, 24.56], [0.21, 3.84, 24.56], [5.41, 1.92, 24.6], [2.08, 3.45, 25.3], [2.08, 0.42, 25.28], [4.95, 4.16, 26.3], [4.95, 7.27, 26.3], [2.83, 5.72, 27.07], [3.15, 0.07, 26.76], [3.09, 3.71, 26.84], [3.67, 1.9, 27.03], [0.47, 5.72, 27.99], [2.14, 15.17, 28.33], [1.98, 3.45, 28.33], [3.25, 0.17, 6.7], [3.26, 11.27, 6.7], [4.84, 9.53, 7.09], [1.99, 13.34, 8.14], [2.43, 15.21, 8.29], [2.44, 11.47, 8.29], [2.75, 9.53, 8.65], [0.53, 11.08, 8.67], [0.52, 7.98, 8.67], [3.59, 11.88, 9.76], [3.59, 14.81, 9.76], [0.25, 13.34, 10.42], [5.37, 7.63, 10.43], [5.37, 11.42, 10.43], [4.87, 9.53, 10.6], [2.58, 13.34, 11.63], [1.22, 7.89, 11.72], [1.22, 11.17, 11.72], [4.38, 14.98, 12.26], [4.38, 11.7, 12.26], [3.02, 9.53, 12.43], [0.79, 13.34, 13.43], [0.21, 15.21, 13.56], [0.21, 11.46, 13.56], [5.43, 9.53, 13.61], [2.02, 11.05, 14.34], [2.02, 8.01, 14.34], [4.83, 11.82, 15.16], [4.83, 14.86, 15.16], [2.62, 13.34, 15.88], [3.02, 7.65, 15.93], [3.02, 11.4, 15.93], [3.59, 9.53, 16.07], [0.21, 13.34, 17.06], [1.58, 7.89, 17.23], [1.58, 11.17, 17.23], [4.03, 14.98, 17.76], [4.03, 11.7, 17.76], [5.39, 9.53, 17.93], [2.01, 13.34, 18.93], [2.59, 15.21, 19.07], [2.59, 11.46, 19.07], [2.99, 9.53, 19.11], [0.78, 11.05, 19.84], [0.78, 8.01, 19.84], [3.59, 11.82, 20.66], [3.59, 14.86, 20.66], [0.18, 13.34, 21.38], [5.4, 7.65, 21.43], [5.4, 11.4, 21.43], [4.82, 9.53, 21.57], [2.59, 13.34, 22.57], [1.22, 7.89, 22.74], [1.22, 11.17, 22.74], [4.39, 14.97, 23.29], [4.39, 11.71, 23.29], [3.03, 9.51, 23.34], [0.74, 13.34, 24.54], [0.24, 0.0, 24.52], [0.24, 11.43, 24.52], [5.41, 9.51, 24.6], [2.08, 11.01, 25.28], [2.08, 7.98, 25.3], [5.01, 11.69, 26.28], [5.01, 14.98, 26.28], [2.93, 13.34, 26.6], [3.09, 7.72, 26.84], [3.15, 11.36, 26.76], [3.67, 9.53, 27.03], [0.57, 13.34, 27.63], [1.98, 7.98, 28.32], [2.14, 11.5, 28.33], [0.54, 2.66, 41.28], [4.74, 4.18, 41.32], [4.75, 4.18, 39.28], [0.54, 2.66, 39.28], [0.54, 2.66, 37.2], [4.75, 4.18, 37.2], [4.72, 4.16, 35.07], [0.51, 2.65, 35.11], [0.59, 2.63, 33.01], [4.72, 4.17, 33.02], [4.52, 4.17, 30.96], [0.74, 1.23, 30.48], [0.54, 14.85, 41.28], [4.74, 1.13, 41.32], [4.75, 1.13, 39.28], [0.54, 14.85, 39.28], [0.54, 14.85, 37.2], [4.75, 1.13, 37.2], [4.73, 1.14, 35.08], [0.52, 14.85, 35.11], [0.59, 14.87, 33.06], [4.74, 1.13, 33.01], [4.56, 1.17, 30.85], [0.74, 13.33, 30.23], [0.54, 11.8, 41.28], [4.74, 13.33, 41.32], [4.75, 13.33, 39.28], [0.54, 11.8, 39.28], [0.54, 11.8, 37.2], [4.75, 13.33, 37.2], [4.73, 13.33, 35.08], [0.52, 11.81, 35.11], [0.59, 11.78, 33.06], [4.77, 13.33, 32.96], [4.6, 13.33, 30.89], [0.74, 10.19, 30.48], [0.54, 8.76, 41.28], [4.74, 10.28, 41.32], [4.75, 10.28, 39.28], [0.54, 8.76, 39.28], [0.54, 8.76, 37.2], [4.75, 10.28, 37.2], [4.73, 10.28, 35.08], [0.51, 8.77, 35.11], [0.59, 8.79, 33.01], [4.74, 10.29, 33.01], [4.56, 10.25, 30.85], [0.66, 7.17, 30.48], [0.54, 5.71, 41.28], [4.74, 7.23, 41.32], [4.75, 7.23, 39.28], [0.54, 5.71, 39.28], [0.54, 5.71, 37.2], [4.75, 7.23, 37.2], [4.72, 7.25, 35.07], [0.52, 5.71, 35.12], [0.55, 5.71, 33.08], [4.72, 7.24, 33.02], [4.52, 7.24, 30.96], [0.66, 4.25, 30.49], [3.34, 2.66, 41.28], [1.94, 4.18, 41.32], [1.94, 4.18, 39.28], [3.34, 2.66, 39.28], [3.34, 2.66, 37.2], [1.94, 4.18, 37.2], [1.94, 4.16, 35.13], [3.36, 2.65, 35.13], [3.27, 2.64, 32.95], [1.93, 4.14, 33.2], [1.71, 2.77, 30.02], [3.46, 2.67, 30.8], [3.34, 14.85, 41.28], [1.94, 1.13, 41.32], [1.94, 1.13, 39.28], [3.34, 14.85, 39.28], [3.34, 14.85, 37.2], [1.94, 1.13, 37.2], [1.96, 1.13, 35.13], [3.37, 14.84, 35.12], [3.29, 14.85, 32.93], [1.95, 1.12, 33.19], [1.78, 14.96, 30.11], [3.54, 14.86, 30.81], [3.34, 11.8, 41.28], [1.94, 13.33, 41.32], [1.94, 13.33, 39.28], [3.34, 11.8, 39.28], [3.34, 11.8, 37.2], [1.94, 13.33, 37.2], [1.97, 13.33, 35.11], [3.37, 11.81, 35.12], [3.29, 11.81, 32.93], [1.95, 13.33, 33.15], [1.78, 11.71, 30.11], [3.54, 11.8, 30.81], [3.34, 8.76, 41.28], [1.94, 10.28, 41.32], [1.94, 10.28, 39.28], [3.34, 8.76, 39.28], [3.34, 8.76, 37.2], [1.94, 10.28, 37.2], [1.96, 10.28, 35.13], [3.36, 8.77, 35.13], [3.27, 8.77, 32.95], [1.95, 10.29, 33.19], [1.71, 8.65, 30.02], [3.46, 8.75, 30.8], [3.34, 5.71, 41.28], [1.94, 7.23, 41.32], [1.94, 7.23, 39.28], [3.34, 5.71, 39.28], [3.34, 5.71, 37.2], [1.94, 7.23, 37.2], [1.94, 7.25, 35.13], [3.35, 5.71, 35.13], [3.24, 5.71, 33.01], [1.93, 7.27, 33.2], [1.72, 5.71, 30.76], [3.53, 5.71, 30.77]], "largest_force_eV_per_A": 0.042}, "notes_on_the_results": {"warnings": ["The Fermi level has reached r²SCAN's own conduction band, whose carriers hold it back, so the barriers are less sure. The edges are read just behind the relaxed atoms.", "The joined cell has rearranged, moving an atom of Al in TiAlN₂ by 1.9 Å, and another search could end elsewhere.", "Alone, the slab of TiAlN₂ has rearranged, moving an atom of N by 1.6 Å, much as in the joined cell. Its bare levels are that slab's, and the work is measured against it."]}, "run_times": ["structure search with the learned potential PET-MAD and D3 (264 atoms): 570 s on 16 vCPUs (Intel Xeon).", "r²SCAN+rVV10 potentials and edges of a bulk crystal in our DFT code (36 atoms): 10 s on 16 vCPUs (AMD EPYC).", "HSE06 band edges of a bulk crystal in our DFT code (36 atoms): 20 s on 60 vCPUs (AMD EPYC).", "r²SCAN+rVV10 relaxation of a slab in our DFT code, 5 runs (120 to 264 atoms): 228 to 3,196 s each on 16 vCPUs (Intel Xeon).", "r²SCAN+rVV10 single point of a slab in our DFT code, 2 runs (264 atoms): 227 to 652 s each on 60 vCPUs (AMD EPYC, Intel Xeon).", "r²SCAN+rVV10 single point of a slab in our DFT code, 3 runs (120 to 144 atoms): 105 to 203 s each on 16 vCPUs (Intel Xeon)."]}